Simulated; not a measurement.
{"property": "segregation of a dopant, solute or vacancy to a planar fault", "host": "GaSb", "host_structure": "zinc-blende", "fault": "antiphase boundary on (1 1 0)", "guest": "Mn on a site of Ga, at a charge of −1", "series": ["Guests on sites of Ga at the antiphase boundary on (1 1 0) in zinc-blende GaSb"], "definition": "A segregation energy is that of the cell with the guest at a site, less that with it at the reference, 7.6 Å from the fault's middle. A negative one means that the fault binds the guest. The two elements change places across the boundary, so that as built like atoms bond, as many of each. The cell has a uniform background of opposite charge, and no free carriers. The record is for this charge alone, which needn't be the stable one.", "method": "r²SCAN, with plane waves and PAW, in a fixed periodic cell of 128 sites, in which the faults lie 17 Å apart and the guest 10.6 Å from its images. The learned potential PET-MAD, which knows no charge, relaxed 16 starts, with the guest or its neighbours pushed off each site. r²SCAN relaxed every atom, from each ideal site, shaken and without symmetry. The plane waves faded out smoothly about a cutoff of 480 eV, with Gaussian smearing of 0.01 eV, and energies are taken to zero width. The k-mesh was 2×2×1, shifted off Γ. The DFT code's search for lower electronic states ran on each final structure, and included magnetic ones. HSE06 and PBEsol repeated the main sites as single points on r²SCAN's structures, at 360 and 360 eV. The structures were scaled by 0.997 for PBEsol, which brings the pure host to that functional's own volume. There is no spin–orbit coupling, and no vibration or temperature. Neighbours are listed out to 3.24 Å, or to 1.22 times the nearest one's distance if that is more.", "known_errors": "No segregation energy has been checked against a measurement. Wider or longer cells moved ten guests' energies by 0.003 eV (3%) on average, and at most by 0.019. A search with about three times the starts, and harder shakes, changed one of 32 cases drawn at random by over 0.01 eV: an interstitial H, by 0.08. None of those guests had a lone pair.", "segregation_energy_on_the_site_nearest_the_fault's_middle_eV": {"r2SCAN": 0.382, "HSE06": 0.41, "PBEsol": 0.31}, "agreement": "The methods agree on the sign. They span 0.1, or 27% of their mean size.", "lowest_site_near_the_fault": {"height_ang": -3.27, "segregation_energy_eV": {"r2SCAN": -0.027, "HSE06": -0.03, "PBEsol": -0.028}}, "sites": [{"height_ang": -0.99, "segregation_energy_eV": {"r2SCAN": 0.382, "HSE06": 0.41, "PBEsol": 0.31}, "r2SCAN": {"without_the_guest": {"neighbours_ang": "1 Ga at 2.439, 3 Sb at 2.670", "bader_charge_e": 0.28}, "neighbours_ang": "1 Ga at 2.492, 2 Sb at 2.673, 1 Sb at 2.678", "move_off_the_site_ang": 0.15, "bader_charge_e": 0.7, "moment_muB": 4.4, "gap_on_a_mesh_that_misses_the_band_edges_eV": 0.79}}, {"height_ang": -3.27, "segregation_energy_eV": {"r2SCAN": -0.027, "HSE06": -0.03, "PBEsol": -0.028}, "r2SCAN": {"without_the_guest": {"neighbours_ang": "2 Sb at 2.652, 1 Sb at 2.658, 1 Sb at 2.670", "bader_charge_e": 0.38}, "neighbours_ang": "2 Sb at 2.678, 1 Sb at 2.686, 1 Sb at 2.694", "move_off_the_site_ang": 0.02, "bader_charge_e": 0.76, "moment_muB": 4.42, "gap_on_a_mesh_that_misses_the_band_edges_eV": 0.97}}, {"height_ang": -5.43, "segregation_energy_eV": {"r2SCAN": 0.007}, "r2SCAN": {"without_the_guest": {"neighbours_ang": "4 Sb at 2.655", "bader_charge_e": 0.38}, "neighbours_ang": "4 Sb at 2.680", "move_off_the_site_ang": 0.01, "bader_charge_e": 0.76, "moment_muB": 4.42, "gap_on_a_mesh_that_misses_the_band_edges_eV": 1.01}}, {"height_ang": -7.59, "role": "the reference", "stands_at_eV": 0.0, "r2SCAN": {"without_the_guest": {"neighbours_ang": "4 Sb at 2.656", "bader_charge_e": 0.38}, "neighbours_ang": "2 Sb at 2.679, 2 Sb at 2.684", "move_off_the_site_ang": 0.01, "bader_charge_e": 0.76, "moment_muB": 4.42, "gap_on_a_mesh_that_misses_the_band_edges_eV": 1.06}}], "clean_fault_r2SCAN": {"energy_mJ_per_m2": 197, "expansion_along_the_normal_ang": 0.016, "volume_for_each_site_ang3": 28.85}, "perfect_crystal_r2SCAN": {"space_group": "F-43m (216)", "unstrained_cell_to_which_the_indices_refer": {"a_ang": 6.132, "b_ang": 6.132, "c_ang": 6.132, "alpha": 90.0, "beta": 90.0, "gamma": 90.0}, "bulk_modulus_at_fixed_shape_and_sites_GPa": 54, "unstrained_gap_eV": 0.42}, "structures_r2SCAN": {"about": "The atoms are those nearest the guest, in Å from it, with z along the fault's normal.", "cell_ang": [[8.673, -6.132, 0.0], [8.673, 6.132, 0.0], [0.0, 0.0, 34.723]], "at_a_height_of_-0.99_ang": ["Mn 0.000 0.000 0.000", "Ga -0.001 -1.492 1.995", "Sb 2.215 1.496 -0.066", "Sb -2.214 1.496 -0.066", "Sb -0.001 -1.538 -2.192", "Ga -2.158 -3.045 -2.196", "Ga 2.157 -3.044 -2.196", "Sb 0.000 -0.143 4.332", "Ga 0.000 -0.020 -4.342", "Ga 4.349 -0.066 0.114", "Ga -4.349 -0.066 0.114", "Ga 2.207 3.118 -2.160", "Ga -2.208 3.118 -2.160", "Sb 2.149 -3.082 2.280", "Sb -2.151 -3.082 2.280", "Sb 2.188 3.077 2.271", "Sb -2.190 3.077 2.271"], "at_the_reference": ["Mn 0.000 0.000 0.000", "Sb -2.182 1.554 -0.010", "Sb 2.180 1.556 -0.010", "Sb -0.003 -1.546 -2.194", "Sb -0.003 -1.553 2.190", "Ga -0.003 0.005 4.312", "Ga 2.150 -3.070 2.180", "Ga 4.337 0.048 -0.008", "Ga -2.155 -3.070 2.180", "Ga 2.148 -3.064 -2.197", "Ga -4.341 0.048 -0.008", "Ga -2.152 -3.065 -2.197", "Ga -0.002 -0.030 -4.344", "Ga 2.198 3.085 2.135", "Ga -2.204 3.085 2.134", "Ga 2.197 3.087 -2.155", "Ga -2.202 3.086 -2.154"]}, "run_times": ["r²SCAN relaxation of the perfect crystal, in the DFT code (2 atoms): 9 s on 8 vCPUs (AMD EPYC).", "a search of a boundary's structures on the learned potential PET-MAD (32 atoms): 48 s on 16 vCPUs (AMD EPYC).", "r²SCAN relaxation of a fault, with single points of it and of the perfect crystal, in the DFT code (32 atoms): 424 s on 16 vCPUs (Intel Xeon).", "a search of a guest's sites and forms on the learned potential PET-MAD (128 atoms): 55 s on 16 vCPUs (AMD EPYC).", "r²SCAN runs of the wide cell without a guest, in the DFT code, 2 runs (128 atoms): 64 to 250 s each on 16 vCPUs (AMD EPYC 9755, Intel Xeon).", "r²SCAN relaxation and single point of a guest at one site, in the DFT code, 4 runs (128 atoms): 490 to 1,057 s each on 16 vCPUs (AMD EPYC, Intel Xeon).", "HSE06 single points on r²SCAN's structures, in the DFT code (128 atoms): 94 s on one H100.", "PBEsol search for the perfect crystal's volume, in the DFT code (2 atoms): 5 s on 8 vCPUs (AMD EPYC).", "PBEsol single points on r²SCAN's structures, in the DFT code, 3 runs (128 atoms): 234 to 342 s each on 16 vCPUs (AMD EPYC, Intel Xeon)."]}